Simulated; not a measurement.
{"formula": "YTi2Sn", "space_group": "Cmcm", "property": "plasma frequency and Fermi velocity", "method": {"name": "r²SCAN", "program": "The DFT code and BoltzTraP2 26.3.1", "known_error": "In our tests on 28 metals, its plasma frequencies missed the measured ones by 13% in the median and were mostly too high, most of all in the magnets Fe and FeSn, at 1.7 and 2.6 times the measured."}, "notes": ["BoltzTraP2 interpolated the bands from 238 irreducible k-points. The sums over the Fermi surface are at 300 K, without spin–orbit coupling. The plasma frequency is Drude's, unscreened. All electrons are taken to have one mean free path λ, which isn't calculated. Correlations that make electrons heavier are left out.", "These are the figures of the magnetic order that is given, and can change much with that order."], "caution": "The crystal's structure or ground state is in some doubt; see the notes after the results.", "values": {"plasma_frequency_eV": 1.99, "rms_fermi_velocity_1e5_m_per_s": 2.7, "resistivity_times_mean_free_path_1e-16_ohm_m2": 35.8, "lowest_plasma_frequency_eV": 1.57, "highest_plasma_frequency_eV": 2.42, "resistivity_times_mean_free_path_along_best_axis_1e-16_ohm_m2": 23.9, "resistivity_times_mean_free_path_along_worst_axis_1e-16_ohm_m2": 52.9, "spin_polarisation_of_current_percent": 17}, "structure": {"cell": {"a": 4.208, "b": 20.285, "c": 4.209}, "sites": [["Y", "4c", 0, 0.1894, 0.25], ["Ti", "4c", 0, 0.5466, 0.25], ["Ti", "4c", 0, 0.9535, 0.25], ["Sn", "4c", 0, 0.3502, 0.25]], "relaxed_in": "r²SCAN", "starting_structure": "a guess, made by putting other elements into another crystal's structure, and relaxing or resizing it with learned potentials"}, "ground_state": {"method": "r²SCAN", "program": "dft", "energy_above_hull_meV_per_atom": 1, "magnetic_order": "ferromagnetic", "kind_of_order_is_decided_in_this_method": false}, "notes_on_the_results": {"notes": ["The plasma frequency is 2.42 eV along c, 1.88 along a and 1.57 along b, with a root mean square of 1.99.", "The resistivity times λ is 23.9 × 10⁻¹⁶ Ω m² along c, 43.4 along a and 52.9 along b, with a harmonic mean of 35.8.", "The mean plasma frequency is 1.52 eV for the majority spin and 1.28 eV for the minority spin, which add in squares. In these sums the two spins have 0.28 and 0.19 states per eV and atom, with root-mean-square velocities of 2.67 and 2.74 × 10⁵ m/s. With one relaxation time, the current's spin polarisation is 17%, in favour of the majority spin.", "The remaining notes are on the crystal's structure and ground state.", "The magnetic order is undecided, since a rougher run with opposed spins, which are slight within the atomic spheres, ended near or below parallel spins and wasn't followed up. DFT often gives a metal weak moments that the real one lacks, so this one's may not be real."]}, "run_times": {"this_property": ["r²SCAN single point with band energies, 3 runs (8 atoms, 560 k-points, spin-polarised): from 21 s (bands at 85 k-points) to 31 s (bands at 320 k-points) on 16 vCPUs (AMD EPYC), summing to 81 s.", "BoltzTraP2, band interpolation and Boltzmann transport, 2 runs (8 atoms, 11 bands): 3 s (85 irreducible k-points) and 4 s (238 irreducible k-points) on 4 vCPUs (AMD EPYC).", "Together these used 22 vCPU-minutes."]}}